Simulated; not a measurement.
{"series": "On α-AlF₃(01-12) at its fivefold site, one Al atom takes 1 of a neutral base", "what_changes": "the ligand", "about": "These values are gathered from the members' own records, and the series may have further members that aren't given here. A pair of members is compared in the methods that have both. The methods disagree on it if two put it in opposite orders, each by more than any stated margin, and it's otherwise too close to tell if one is within that margin. Signs are counted likewise. A percentage is null where the mean size is within the margin. Agreement between methods doesn't show that they're right.", "quantities": [{"quantity": "the energy to take up the last ligand, in eV", "methods_and_checks": ["A model of a step in thermal atomic layer etching. Materials and reagents are varied systematically, so this pair needn't be a known or workable etch. Each value is the energy of its equation's right side less the left, so a large positive one is a very unfavourable step. What isn't in square brackets is a gas. Each gas is the one written molecule, though some would condense or form dimers, as those of Al and Ga do strongly. Plane-wave PAW DFT, with no zero-point terms. Learned potentials proposed the structures, r²SCAN+rVV10 converged them, and any other method is a single point on those. RPBE has no dispersion term, so can put a state that dispersion binds, as it does a large adsorbed molecule, far too high. This sort of step hasn't been checked against measurements on surfaces. With two or more ligands on the atom, one search alone can miss a far lower form. "], "members": [{"member": "CH₃CN", "note": "[surface] + CH₃CN → [Al with 1 CH₃CN].", "r²SCAN+rVV10": -1.99, "HSE06-D3(BJ)": -1.87, "rev-vdW-DF2": -1.78, "RPBE": -1.14, "ωB97M-V": -1.92}, {"member": "CO", "note": "[surface] + CO → [Al with 1 CO].", "r²SCAN+rVV10": -1.01, "HSE06-D3(BJ)": -0.9, "rev-vdW-DF2": -0.87, "RPBE": -0.43, "ωB97M-V": -0.9}, {"member": "DME", "note": "[surface] + DME → [Al with 1 DME]. With 1 DME, 1 of the surface's own F has gone to a new site, and that state's energy includes this, on which the methods can differ much. DME is 1,2-dimethoxyethane.", "r²SCAN+rVV10": -2.75, "HSE06-D3(BJ)": -2.38, "rev-vdW-DF2": -2.25, "RPBE": -0.5, "ωB97M-V": -2.75}, {"member": "NH₃", "note": "[surface] + NH₃ → [Al with 1 NH₃].", "r²SCAN+rVV10": -2.5, "HSE06-D3(BJ)": -2.4, "rev-vdW-DF2": -2.29, "RPBE": -1.69, "ωB97M-V": -2.42}, {"member": "NMe₃", "note": "[surface] + NMe₃ → [Al with 1 NMe₃]. NMe₃ is trimethylamine.", "r²SCAN+rVV10": -1.9, "HSE06-D3(BJ)": -1.71, "rev-vdW-DF2": -1.6, "RPBE": -0.36, "ωB97M-V": -1.89}, {"member": "N₂H₄", "note": "[surface] + N₂H₄ → [Al with 1 N₂H₄]. With 1 N₂H₄, 1 of the surface's own F has gone to a new site, and that state's energy includes this, on which the methods can differ much.", "r²SCAN+rVV10": -2.7, "HSE06-D3(BJ)": -2.45, "rev-vdW-DF2": -2.44, "RPBE": -1.48, "ωB97M-V": -2.61}, {"member": "PEt₃", "note": "[surface] + PEt₃ → [Al with 1 PEt₃]. PEt₃ is triethylphosphine.", "r²SCAN+rVV10": -2.08, "HSE06-D3(BJ)": -2.02, "rev-vdW-DF2": -1.79, "RPBE": -0.54, "ωB97M-V": -2.0}, {"member": "PMe₃", "note": "[surface] + PMe₃ → [Al with 1 PMe₃]. PMe₃ is trimethylphosphine.", "r²SCAN+rVV10": -2.17, "HSE06-D3(BJ)": -2.12, "rev-vdW-DF2": -1.91, "RPBE": -0.87, "ωB97M-V": -2.06}, {"member": "THF", "note": "[surface] + THF → [Al with 1 THF]. THF is tetrahydrofuran.", "r²SCAN+rVV10": -2.1, "HSE06-D3(BJ)": -1.89, "rev-vdW-DF2": -1.8, "RPBE": -0.72, "ωB97M-V": -2.08}, {"member": "TMEDA", "note": "[surface] + TMEDA → [Al with 1 TMEDA]. With 1 TMEDA, 1 of the surface's own F has gone to a new site, and that state's energy includes this, on which the methods can differ much. TMEDA is tetramethylethylenediamine.", "r²SCAN+rVV10": -3.02, "HSE06-D3(BJ)": -2.68, "rev-vdW-DF2": -2.5, "RPBE": -0.26, "ωB97M-V": -3.02}, {"member": "en", "note": "[surface] + en → [Al with 1 en]. With 1 en, 1 of the surface's own F has gone to a new site, and that state's energy includes this, on which the methods can differ much. en is ethylenediamine.", "r²SCAN+rVV10": -4.0, "HSE06-D3(BJ)": -3.79, "rev-vdW-DF2": -3.64, "RPBE": -2.26, "ωB97M-V": -3.91}, {"member": "py", "note": "[surface] + pyridine → [Al with 1 py]. py is pyridine.", "r²SCAN+rVV10": -2.26, "HSE06-D3(BJ)": -2.14, "rev-vdW-DF2": -2.01, "RPBE": -1.04, "ωB97M-V": -2.22}], "agreement": {"margin": 0.03, "all methods but RPBE": {"on_each_member's_sign": {"agree": 12, "disagree": 0}, "on_each_pair's_order": {"agree": 58, "disagree": 3, "too_close_to_tell": 5}}, "all methods": {"on_each_member's_sign": {"agree": 12, "disagree": 0}, "on_each_pair's_order": {"agree": 39, "disagree": 24, "too_close_to_tell": 3}}, "HSE06-D3(BJ) against r²SCAN+rVV10": {"on_each_member's_sign": {"agree": 12, "disagree": 0}, "on_each_pair's_order": {"agree": 61, "disagree": 1, "too_close_to_tell": 4}, "mean_difference": 0.177, "mean_absolute_difference_as_percent_of_the_mean_size": 7.5, "mean_absolute_difference_in_changes_between_members_as_percent_of_their_mean_size": 15.1}, "rev-vdW-DF2 against r²SCAN+rVV10": {"on_each_member's_sign": {"agree": 12, "disagree": 0}, "on_each_pair's_order": {"agree": 61, "disagree": 2, "too_close_to_tell": 3}, "mean_difference": 0.3, "mean_absolute_difference_as_percent_of_the_mean_size": 12.6, "mean_absolute_difference_in_changes_between_members_as_percent_of_their_mean_size": 15.6}, "ωB97M-V against r²SCAN+rVV10": {"on_each_member's_sign": {"agree": 12, "disagree": 0}, "on_each_pair's_order": {"agree": 63, "disagree": 0, "too_close_to_tell": 3}, "mean_difference": 0.0583, "mean_absolute_difference_as_percent_of_the_mean_size": 2.5, "mean_absolute_difference_in_changes_between_members_as_percent_of_their_mean_size": 6.2}, "RPBE against r²SCAN+rVV10": {"on_each_member's_sign": {"agree": 12, "disagree": 0}, "on_each_pair's_order": {"agree": 42, "disagree": 23, "too_close_to_tell": 1}, "mean_difference": 1.43, "mean_absolute_difference_as_percent_of_the_mean_size": 60.4, "mean_absolute_difference_in_changes_between_members_as_percent_of_their_mean_size": 87.0}}}, {"quantity": "the energy for the atom to leave with its ligands, in eV", "methods_and_checks": ["A model of a step in thermal atomic layer etching. Materials and reagents are varied systematically, so this pair needn't be a known or workable etch. Each value is the energy of its equation's right side less the left, so a large positive one is a very unfavourable step. What isn't in square brackets is a gas. Each gas is the one written molecule, though some would condense or form dimers, as those of Al and Ga do strongly. Plane-wave PAW DFT, with no zero-point terms. Learned potentials proposed the structures, r²SCAN+rVV10 converged them, and any other method is a single point on those. RPBE has no dispersion term, so can put a state that dispersion binds, as it does a large adsorbed molecule, far too high. This sort of step hasn't been checked against measurements on surfaces. With two or more ligands on the atom, one search alone can miss a far lower form. "], "members": [{"member": "CH₃CN", "note": "[Al with 1 CH₃CN] → [vacancy] + AlF₃(CH₃CN). In r²SCAN+rVV10 the vacancy can heal by 0.7 eV.", "r²SCAN+rVV10": 6.18, "HSE06-D3(BJ)": 5.67, "rev-vdW-DF2": 5.19, "RPBE": 3.24, "ωB97M-V": 5.98}, {"member": "CO", "note": "[Al with 1 CO] → [vacancy] + AlF₃(CO). In r²SCAN+rVV10 the vacancy can heal by 0.7 eV.", "r²SCAN+rVV10": 5.96, "HSE06-D3(BJ)": 5.44, "rev-vdW-DF2": 4.99, "RPBE": 3.15, "ωB97M-V": 5.74}, {"member": "DME", "note": "[Al with 1 DME] → [vacancy] + AlF₃(DME). With 1 DME, 1 of the surface's own F has gone to a new site, and that state's energy includes this, on which the methods can differ much. In r²SCAN+rVV10 the vacancy can heal by 0.7 eV.", "r²SCAN+rVV10": 6.68, "HSE06-D3(BJ)": 6.04, "rev-vdW-DF2": 5.53, "RPBE": 2.83, "ωB97M-V": 6.5}, {"member": "NH₃", "note": "[Al with 1 NH₃] → [vacancy] + AlF₃(NH₃). In r²SCAN+rVV10 the vacancy can heal by 0.7 eV.", "r²SCAN+rVV10": 6.32, "HSE06-D3(BJ)": 5.81, "rev-vdW-DF2": 5.35, "RPBE": 3.44, "ωB97M-V": 6.09}, {"member": "NMe₃", "note": "[Al with 1 NMe₃] → [vacancy] + AlF₃(NMe₃). In r²SCAN+rVV10 the vacancy can heal by 0.7 eV.", "r²SCAN+rVV10": 5.47, "HSE06-D3(BJ)": 4.94, "rev-vdW-DF2": 4.46, "RPBE": 2.1, "ωB97M-V": 5.3}, {"member": "N₂H₄", "note": "[Al with 1 N₂H₄] → [vacancy] + AlF₃(N₂H₄). With 1 N₂H₄, 1 of the surface's own F has gone to a new site, and that state's energy includes this, on which the methods can differ much. In r²SCAN+rVV10 the vacancy can heal by 0.7 eV.", "r²SCAN+rVV10": 6.48, "HSE06-D3(BJ)": 5.88, "rev-vdW-DF2": 5.48, "RPBE": 3.26, "ωB97M-V": 6.26}, {"member": "PEt₃", "note": "[Al with 1 PEt₃] → [vacancy] + AlF₃(PEt₃). In r²SCAN+rVV10 the vacancy can heal by 0.7 eV.", "r²SCAN+rVV10": 5.98, "HSE06-D3(BJ)": 5.47, "rev-vdW-DF2": 4.94, "RPBE": 2.42, "ωB97M-V": 5.81}, {"member": "PMe₃", "note": "[Al with 1 PMe₃] → [vacancy] + AlF₃(PMe₃). In r²SCAN+rVV10 the vacancy can heal by 0.7 eV.", "r²SCAN+rVV10": 6.18, "HSE06-D3(BJ)": 5.69, "rev-vdW-DF2": 5.16, "RPBE": 2.79, "ωB97M-V": 6.0}, {"member": "THF", "note": "[Al with 1 THF] → [vacancy] + AlF₃(THF). In r²SCAN+rVV10 the vacancy can heal by 0.7 eV.", "r²SCAN+rVV10": 5.98, "HSE06-D3(BJ)": 5.44, "rev-vdW-DF2": 4.96, "RPBE": 2.71, "ωB97M-V": 5.8}, {"member": "TMEDA", "note": "[Al with 1 TMEDA] → [vacancy] + AlF₃(TMEDA). With 1 TMEDA, 1 of the surface's own F has gone to a new site, and that state's energy includes this, on which the methods can differ much. In r²SCAN+rVV10 the vacancy can heal by 0.7 eV.", "r²SCAN+rVV10": 6.4, "HSE06-D3(BJ)": 5.79, "rev-vdW-DF2": 5.26, "RPBE": 2.18, "ωB97M-V": 6.24}, {"member": "en", "note": "[Al with 1 en] → [vacancy] + AlF₃(en). With 1 en, 1 of the surface's own F has gone to a new site, and that state's energy includes this, on which the methods can differ much. In r²SCAN+rVV10 the vacancy can heal by 0.7 eV.", "r²SCAN+rVV10": 7.5, "HSE06-D3(BJ)": 6.93, "rev-vdW-DF2": 6.44, "RPBE": 3.97, "ωB97M-V": 7.27}, {"member": "py", "note": "[Al with 1 py] → [vacancy] + AlF₃(py). In r²SCAN+rVV10 the vacancy can heal by 0.7 eV.", "r²SCAN+rVV10": 5.95, "HSE06-D3(BJ)": 5.43, "rev-vdW-DF2": 4.93, "RPBE": 2.74, "ωB97M-V": 5.76}], "agreement": {"margin": 0.03, "all methods but RPBE": {"on_each_member's_sign": {"agree": 12, "disagree": 0}, "on_each_pair's_order": {"agree": 57, "disagree": 2, "too_close_to_tell": 7}}, "all methods": {"on_each_member's_sign": {"agree": 12, "disagree": 0}, "on_each_pair's_order": {"agree": 44, "disagree": 16, "too_close_to_tell": 6}}, "HSE06-D3(BJ) against r²SCAN+rVV10": {"on_each_member's_sign": {"agree": 12, "disagree": 0}, "on_each_pair's_order": {"agree": 58, "disagree": 0, "too_close_to_tell": 8}, "mean_difference": -0.546, "mean_absolute_difference_as_percent_of_the_mean_size": 8.7, "mean_absolute_difference_in_changes_between_members_as_percent_of_their_mean_size": 10.0}, "rev-vdW-DF2 against r²SCAN+rVV10": {"on_each_member's_sign": {"agree": 12, "disagree": 0}, "on_each_pair's_order": {"agree": 58, "disagree": 1, "too_close_to_tell": 7}, "mean_difference": -1.03, "mean_absolute_difference_as_percent_of_the_mean_size": 16.5, "mean_absolute_difference_in_changes_between_members_as_percent_of_their_mean_size": 11.9}, "ωB97M-V against r²SCAN+rVV10": {"on_each_member's_sign": {"agree": 12, "disagree": 0}, "on_each_pair's_order": {"agree": 58, "disagree": 0, "too_close_to_tell": 8}, "mean_difference": -0.194, "mean_absolute_difference_as_percent_of_the_mean_size": 3.1, "mean_absolute_difference_in_changes_between_members_as_percent_of_their_mean_size": 5.4}, "RPBE against r²SCAN+rVV10": {"on_each_member's_sign": {"agree": 12, "disagree": 0}, "on_each_pair's_order": {"agree": 45, "disagree": 13, "too_close_to_tell": 8}, "mean_difference": -3.35, "mean_absolute_difference_as_percent_of_the_mean_size": 53.6, "mean_absolute_difference_in_changes_between_members_as_percent_of_their_mean_size": 86.3}}}, {"quantity": "the energy of the whole removal from this site, in eV", "methods_and_checks": ["A model of a step in thermal atomic layer etching. Materials and reagents are varied systematically, so this pair needn't be a known or workable etch. Each value is the energy of its equation's right side less the left, so a large positive one is a very unfavourable step. What isn't in square brackets is a gas. Each gas is the one written molecule, though some would condense or form dimers, as those of Al and Ga do strongly. Plane-wave PAW DFT, with no zero-point terms. Learned potentials proposed the structures, r²SCAN+rVV10 converged them, and any other method is a single point on those. RPBE has no dispersion term, so can put a state that dispersion binds, as it does a large adsorbed molecule, far too high. This sort of step hasn't been checked against measurements on surfaces. With two or more ligands on the atom, one search alone can miss a far lower form. "], "members": [{"member": "CH₃CN", "note": "[surface] + CH₃CN → [vacancy] + AlF₃(CH₃CN). In r²SCAN+rVV10 the vacancy can heal by 0.7 eV.", "r²SCAN+rVV10": 4.2, "HSE06-D3(BJ)": 3.8, "rev-vdW-DF2": 3.41, "RPBE": 2.09, "ωB97M-V": 4.06}, {"member": "CO", "note": "[surface] + CO → [vacancy] + AlF₃(CO). In r²SCAN+rVV10 the vacancy can heal by 0.7 eV.", "r²SCAN+rVV10": 4.95, "HSE06-D3(BJ)": 4.54, "rev-vdW-DF2": 4.12, "RPBE": 2.73, "ωB97M-V": 4.84}, {"member": "DME", "note": "[surface] + DME → [vacancy] + AlF₃(DME). In r²SCAN+rVV10 the vacancy can heal by 0.7 eV.", "r²SCAN+rVV10": 3.92, "HSE06-D3(BJ)": 3.66, "rev-vdW-DF2": 3.27, "RPBE": 2.33, "ωB97M-V": 3.75}, {"member": "NH₃", "note": "[surface] + NH₃ → [vacancy] + AlF₃(NH₃). In r²SCAN+rVV10 the vacancy can heal by 0.7 eV.", "r²SCAN+rVV10": 3.82, "HSE06-D3(BJ)": 3.41, "rev-vdW-DF2": 3.06, "RPBE": 1.74, "ωB97M-V": 3.67}, {"member": "NMe₃", "note": "[surface] + NMe₃ → [vacancy] + AlF₃(NMe₃). In r²SCAN+rVV10 the vacancy can heal by 0.7 eV.", "r²SCAN+rVV10": 3.57, "HSE06-D3(BJ)": 3.23, "rev-vdW-DF2": 2.86, "RPBE": 1.73, "ωB97M-V": 3.4}, {"member": "N₂H₄", "note": "[surface] + N₂H₄ → [vacancy] + AlF₃(N₂H₄). In r²SCAN+rVV10 the vacancy can heal by 0.7 eV.", "r²SCAN+rVV10": 3.77, "HSE06-D3(BJ)": 3.43, "rev-vdW-DF2": 3.04, "RPBE": 1.78, "ωB97M-V": 3.65}, {"member": "PEt₃", "note": "[surface] + PEt₃ → [vacancy] + AlF₃(PEt₃). In r²SCAN+rVV10 the vacancy can heal by 0.7 eV.", "r²SCAN+rVV10": 3.9, "HSE06-D3(BJ)": 3.45, "rev-vdW-DF2": 3.15, "RPBE": 1.88, "ωB97M-V": 3.82}, {"member": "PMe₃", "note": "[surface] + PMe₃ → [vacancy] + AlF₃(PMe₃). In r²SCAN+rVV10 the vacancy can heal by 0.7 eV.", "r²SCAN+rVV10": 4.02, "HSE06-D3(BJ)": 3.56, "rev-vdW-DF2": 3.25, "RPBE": 1.93, "ωB97M-V": 3.93}, {"member": "THF", "note": "[surface] + THF → [vacancy] + AlF₃(THF). In r²SCAN+rVV10 the vacancy can heal by 0.7 eV.", "r²SCAN+rVV10": 3.88, "HSE06-D3(BJ)": 3.55, "rev-vdW-DF2": 3.16, "RPBE": 1.99, "ωB97M-V": 3.72}, {"member": "TMEDA", "note": "[surface] + TMEDA → [vacancy] + AlF₃(TMEDA). In r²SCAN+rVV10 the vacancy can heal by 0.7 eV.", "r²SCAN+rVV10": 3.39, "HSE06-D3(BJ)": 3.12, "rev-vdW-DF2": 2.77, "RPBE": 1.91, "ωB97M-V": 3.22}, {"member": "en", "note": "[surface] + en → [vacancy] + AlF₃(en). In r²SCAN+rVV10 the vacancy can heal by 0.7 eV.", "r²SCAN+rVV10": 3.5, "HSE06-D3(BJ)": 3.14, "rev-vdW-DF2": 2.81, "RPBE": 1.7, "ωB97M-V": 3.36}, {"member": "py", "note": "[surface] + pyridine → [vacancy] + AlF₃(py). In r²SCAN+rVV10 the vacancy can heal by 0.7 eV.", "r²SCAN+rVV10": 3.69, "HSE06-D3(BJ)": 3.29, "rev-vdW-DF2": 2.92, "RPBE": 1.7, "ωB97M-V": 3.53}], "agreement": {"margin": 0.03, "all methods but RPBE": {"on_each_member's_sign": {"agree": 12, "disagree": 0}, "on_each_pair's_order": {"agree": 58, "disagree": 3, "too_close_to_tell": 5}}, "all methods": {"on_each_member's_sign": {"agree": 12, "disagree": 0}, "on_each_pair's_order": {"agree": 47, "disagree": 11, "too_close_to_tell": 8}}, "HSE06-D3(BJ) against r²SCAN+rVV10": {"on_each_member's_sign": {"agree": 12, "disagree": 0}, "on_each_pair's_order": {"agree": 59, "disagree": 1, "too_close_to_tell": 6}, "mean_difference": -0.369, "mean_absolute_difference_as_percent_of_the_mean_size": 9.5, "mean_absolute_difference_in_changes_between_members_as_percent_of_their_mean_size": 17.5}, "rev-vdW-DF2 against r²SCAN+rVV10": {"on_each_member's_sign": {"agree": 12, "disagree": 0}, "on_each_pair's_order": {"agree": 62, "disagree": 0, "too_close_to_tell": 4}, "mean_difference": -0.732, "mean_absolute_difference_as_percent_of_the_mean_size": 18.9, "mean_absolute_difference_in_changes_between_members_as_percent_of_their_mean_size": 16.2}, "ωB97M-V against r²SCAN+rVV10": {"on_each_member's_sign": {"agree": 12, "disagree": 0}, "on_each_pair's_order": {"agree": 62, "disagree": 0, "too_close_to_tell": 4}, "mean_difference": -0.138, "mean_absolute_difference_as_percent_of_the_mean_size": 3.6, "mean_absolute_difference_in_changes_between_members_as_percent_of_their_mean_size": 8.5}, "RPBE against r²SCAN+rVV10": {"on_each_member's_sign": {"agree": 12, "disagree": 0}, "on_each_pair's_order": {"agree": 49, "disagree": 9, "too_close_to_tell": 8}, "mean_difference": -1.93, "mean_absolute_difference_as_percent_of_the_mean_size": 49.6, "mean_absolute_difference_in_changes_between_members_as_percent_of_their_mean_size": 58.3}}}, {"quantity": "the energy of the whole removal from the bulk crystal, in eV", "methods_and_checks": ["A model of a step in thermal atomic layer etching. Materials and reagents are varied systematically, so this pair needn't be a known or workable etch. Each value is the energy of its equation's right side less the left, so a large positive one is a very unfavourable step. What isn't in square brackets is a gas. Each gas is the one written molecule, though some would condense or form dimers, as those of Al and Ga do strongly. Plane-wave PAW DFT, with no zero-point terms. Learned potentials proposed the structures, r²SCAN+rVV10 converged them, and any other method is a single point on those. RPBE has no dispersion term, so can put a state that dispersion binds, as it does a large adsorbed molecule, far too high. This sort of step hasn't been checked against measurements on surfaces. With two or more ligands on the atom, one search alone can miss a far lower form. "], "members": [{"member": "CH₃CN", "note": "[Al's share of the crystal] + CH₃CN → AlF₃(CH₃CN).", "r²SCAN+rVV10": 1.93, "HSE06-D3(BJ)": 1.7, "rev-vdW-DF2": 1.48, "RPBE": 0.67, "ωB97M-V": 1.85}, {"member": "CO", "note": "[Al's share of the crystal] + CO → AlF₃(CO).", "r²SCAN+rVV10": 2.69, "HSE06-D3(BJ)": 2.45, "rev-vdW-DF2": 2.19, "RPBE": 1.3, "ωB97M-V": 2.63}, {"member": "DME", "note": "[Al's share of the crystal] + DME → AlF₃(DME).", "r²SCAN+rVV10": 1.66, "HSE06-D3(BJ)": 1.57, "rev-vdW-DF2": 1.35, "RPBE": 0.91, "ωB97M-V": 1.54}, {"member": "NH₃", "note": "[Al's share of the crystal] + NH₃ → AlF₃(NH₃).", "r²SCAN+rVV10": 1.56, "HSE06-D3(BJ)": 1.32, "rev-vdW-DF2": 1.13, "RPBE": 0.32, "ωB97M-V": 1.46}, {"member": "NMe₃", "note": "[Al's share of the crystal] + NMe₃ → AlF₃(NMe₃).", "r²SCAN+rVV10": 1.31, "HSE06-D3(BJ)": 1.13, "rev-vdW-DF2": 0.93, "RPBE": 0.31, "ωB97M-V": 1.19}, {"member": "N₂H₄", "note": "[Al's share of the crystal] + N₂H₄ → AlF₃(N₂H₄).", "r²SCAN+rVV10": 1.51, "HSE06-D3(BJ)": 1.33, "rev-vdW-DF2": 1.11, "RPBE": 0.36, "ωB97M-V": 1.45}, {"member": "PEt₃", "note": "[Al's share of the crystal] + PEt₃ → AlF₃(PEt₃).", "r²SCAN+rVV10": 1.64, "HSE06-D3(BJ)": 1.36, "rev-vdW-DF2": 1.23, "RPBE": 0.46, "ωB97M-V": 1.61}, {"member": "PMe₃", "note": "[Al's share of the crystal] + PMe₃ → AlF₃(PMe₃).", "r²SCAN+rVV10": 1.75, "HSE06-D3(BJ)": 1.47, "rev-vdW-DF2": 1.33, "RPBE": 0.5, "ωB97M-V": 1.72}, {"member": "THF", "note": "[Al's share of the crystal] + THF → AlF₃(THF).", "r²SCAN+rVV10": 1.62, "HSE06-D3(BJ)": 1.45, "rev-vdW-DF2": 1.23, "RPBE": 0.57, "ωB97M-V": 1.51}, {"member": "TMEDA", "note": "[Al's share of the crystal] + TMEDA → AlF₃(TMEDA).", "r²SCAN+rVV10": 1.12, "HSE06-D3(BJ)": 1.02, "rev-vdW-DF2": 0.84, "RPBE": 0.49, "ωB97M-V": 1.01}, {"member": "en", "note": "[Al's share of the crystal] + en → AlF₃(en).", "r²SCAN+rVV10": 1.24, "HSE06-D3(BJ)": 1.05, "rev-vdW-DF2": 0.88, "RPBE": 0.28, "ωB97M-V": 1.15}, {"member": "py", "note": "[Al's share of the crystal] + pyridine → AlF₃(py).", "r²SCAN+rVV10": 1.42, "HSE06-D3(BJ)": 1.2, "rev-vdW-DF2": 0.99, "RPBE": 0.28, "ωB97M-V": 1.33}], "agreement": {"margin": 0.03, "all methods but RPBE": {"on_each_member's_sign": {"agree": 12, "disagree": 0}, "on_each_pair's_order": {"agree": 58, "disagree": 3, "too_close_to_tell": 5}}, "all methods": {"on_each_member's_sign": {"agree": 12, "disagree": 0}, "on_each_pair's_order": {"agree": 47, "disagree": 11, "too_close_to_tell": 8}}, "HSE06-D3(BJ) against r²SCAN+rVV10": {"on_each_member's_sign": {"agree": 12, "disagree": 0}, "on_each_pair's_order": {"agree": 59, "disagree": 1, "too_close_to_tell": 6}, "mean_difference": -0.2, "mean_absolute_difference_as_percent_of_the_mean_size": 12.3, "mean_absolute_difference_in_changes_between_members_as_percent_of_their_mean_size": 16.6}, "rev-vdW-DF2 against r²SCAN+rVV10": {"on_each_member's_sign": {"agree": 12, "disagree": 0}, "on_each_pair's_order": {"agree": 62, "disagree": 0, "too_close_to_tell": 4}, "mean_difference": -0.397, "mean_absolute_difference_as_percent_of_the_mean_size": 24.5, "mean_absolute_difference_in_changes_between_members_as_percent_of_their_mean_size": 16.0}, "ωB97M-V against r²SCAN+rVV10": {"on_each_member's_sign": {"agree": 12, "disagree": 0}, "on_each_pair's_order": {"agree": 62, "disagree": 0, "too_close_to_tell": 4}, "mean_difference": -0.0833, "mean_absolute_difference_as_percent_of_the_mean_size": 5.1, "mean_absolute_difference_in_changes_between_members_as_percent_of_their_mean_size": 8.7}, "RPBE against r²SCAN+rVV10": {"on_each_member's_sign": {"agree": 12, "disagree": 0}, "on_each_pair's_order": {"agree": 49, "disagree": 9, "too_close_to_tell": 8}, "mean_difference": -1.08, "mean_absolute_difference_as_percent_of_the_mean_size": 66.8, "mean_absolute_difference_in_changes_between_members_as_percent_of_their_mean_size": 58.8}}}]}